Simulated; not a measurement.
{"material": "P6₃mc MgTe(11-20) on C2/m As₂Te₃(001)", "family": "junctions of semiconductors and insulators", "design": {"substrate": "As2Te3", "film": "MgTe", "fit": 1}, "method": "One abrupt interface between two stoichiometric slabs in vacuum, at 0 K, with the film strained to the substrate. Indices are on the axes of each space group's standard setting. Each crystal was relaxed beforehand in r²SCAN+rVV10 in VASP. The learned potential PET-MAD ranked its faces and endings, and with D3 chose the arrangement, and but for magnetic metals and some other magnets set the film's thinning and inner displacements and each slab's far face, which DFT holds as they are. r²SCAN+rVV10 in our DFT code (PAW, 480 eV, dipole correction) relaxed up to 6 Å on each side of the interface, and the same atoms of each slab alone, for up to three pairs of endings. The values are those of the pair with the highest work of separation less the cost of its two cuts, which is the potential's less what the bare slabs gain in DFT. Band edges are those of the unstrained bulk crystals in HSE06, plus any spin–orbit shift from r²SCAN in VASP, lined up by the atoms' potentials in each slab's middle, and followed to the interface along any field there.", "check_against_measurements": {"summary": "The valence offsets were compared with published measurements on 103 pairs, whatever face was measured, and the conduction offsets on 40, many of them derived from measured gaps. They were 0.91 and 0.93 eV off (root mean square). Half of the valence offsets were within 0.38 eV, but 19 missed by over 1 eV, and the worst by 3.9 eV. Sorted afterwards, those with a face that is said to be made neutral by a partly filled plane, or with a warning of a field, did no better than predicting no change, and those with a gap of over 6 eV were about 1.2 eV off. The work and the dipole are unchecked. About a fifth of the library was added after this comparison: most of its magnets, ordered alloys and semimetals, every crystal of over 24 atoms, and those with Pr, Nd or a noble gas.", "properties": {"valence offset": {"bar": "missed, with a mean error in a change of 0.92 eV, against a bar of 0.35 and 1.76 for predicting no change", "least_change_taken_as_resolved": "0.95 eV"}, "conduction offset": {"bar": "missed, with a mean error in a change of 0.70 eV, against a bar of 0.35 and 1.42 for predicting no change", "least_change_taken_as_resolved": "0.95 eV"}}}, "known_limit": "Our DFT code often warns that a k-mesh, which is shifted off Γ, lacks the crystal's symmetry. For 107 bulk crystals with that warning, the HSE06 gaps were within 0.1 eV of VASP's. Its effect on the slabs is untested.", "warnings": ["Spin–orbit coupling may close or invert As₂Te₃'s gap, which these edges don't allow for, so they may be out by a few tenths of an eV.", "Nothing tests how far the two crystals would react in time, or whether this interface could be grown. Other faces, endings or oxygen contents can give very different values."], "substrate": {"formula": "As2Te3", "space_group": "C2/m", "lattice_lengths_A": [14.653, 4.022, 10.022], "face": "(001)", "cells_in_the_ending": 1, "outer_planes_before_relaxing": "As, Te at 1.0 Å, Te at 1.5 Å, As at 3.0 Å", "on_the_relaxed_bare_face": "each element's outermost atom lies at a depth of 0.0 Å for As and 0.8 Å for Te", "hse06_gap_eV": 0.67, "r2scan_rvv10_gap_without_spin_orbit_coupling_eV": 0.57, "spin_orbit_coupling_included": true, "bare_ionisation_energy_eV": 4.89, "bare_electron_affinity_eV": 4.23}, "film": {"formula": "MgTe", "space_group": "P6_3mc", "lattice_lengths_A": [4.554, 4.554, 7.436], "face": "(11-20)", "cells_in_the_ending": 1, "outer_planes_before_relaxing": "Mg₂Te₂, Mg₂Te₂ at 2.3 Å", "on_the_relaxed_bare_face": "each element's outermost atom lies at a depth of 0.0 Å for Te and 0.7 Å for Mg", "note": "The lattice lengths are the unstrained crystal's, and the bare levels the strained film's.", "hse06_gap_eV": 3.11, "r2scan_rvv10_gap_without_spin_orbit_coupling_eV": 3.15, "spin_orbit_coupling_included": true, "bare_ionisation_energy_eV": 6.22, "bare_electron_affinity_eV": 3.11}, "fit": "2 cells of MgTe(11-20) on 4 of As₂Te₃(001), with [1-100] along [010], in 117.9 Å² and 184 atoms; the film is strained by +2.0% and −1.5% in the plane and −0.3% along its normal", "values": {"valence_offset_eV": -0.99, "conduction_offset_eV": 1.46, "work_of_separation_J_per_m2": 0.23, "shortest_distance_across_A": 2.79, "interface_dipole_eV": 0.34, "alignment": "straddling (type I), with the lower conduction edge in As₂Te₃ and the higher valence edge in As₂Te₃"}, "standard_errors": {}, "definitions": {"valence_offset_eV": "The film's valence edge less the substrate's.", "conduction_offset_eV": "The film's conduction edge less the substrate's.", "work_of_separation_J_per_m2": "The energy to part the interface into two relaxed slabs, with the film still strained.", "shortest_distance_across_A": "The shortest distance between an atom of the substrate and one of the film.", "interface_dipole_eV": "How far joining raises the film's levels against the substrate's, from where a common vacuum level puts them."}, "search": ["the learned potential PET-MAD, with D3's dispersion, relaxed 32 placings, and has a work of separation of 0.26 J/m² for this one", "As₂Te₃ ends, before relaxing and in one cell of its face, in As, Te at 1.0 Å, Te at 1.5 Å, As at 3.0 Å", "MgTe ends, before relaxing and in one cell of its face, in Mg₂Te₂, Mg₂Te₂ at 2.3 Å"], "other_endings": [], "bonding": "shortest distance across 2.79 Å (Mg–As, the film's atom first); contacts within 1.17 times their covalent radii and 0.7 Å of both atoms' shortest: Mg–As 1.7 per nm² at 2.79–2.97 Å, Te–As 0.8 per nm² at 2.90 Å, Mg–Te 0.8 per nm² at 3.01 Å", "structure": {"cell_A": [[-8.043, 0.0, 0.0], [0.0, -14.653, 0.0], [0.0, 0.0, 60.48]], "symbols": "As Te Te As Te Te As Te Te As As Te Te As Te Te As Te Te As As Te Te As Te Te As Te Te As As Te Te As Te Te As Te Te As As Te Te As Te Te As Te Te As As Te Te As Te Te As Te Te As As Te Te As Te Te As Te Te As As Te Te As Te Te As Te Te As As Te Te As Te Te As Te Te As As Te Te As Te Te As Te Te As As Te Te As Te Te As Te Te As As Te Te As Te Te As Te Te As Mg Mg Te Te Mg Mg Te Te Mg Mg Te Te Mg Mg Te Te Mg Mg Te Te Mg Mg Te Te Mg Mg Te Te Mg Mg Te Te Mg Mg Te Te Mg Mg Te Te Mg Mg Te Te Mg Mg Te Te Mg Mg Te Te Mg Mg Te Te Mg Mg Te Te Mg Mg Te Te", "substrate_atoms": 120, "positions_from_the_learned_potential_A": [[-4.01, -0.35, 6.76], [-6.03, -5.22, 7.61], [-6.02, -1.42, 8.2], [-4.03, -6.03, 9.58], [-4.02, -3.52, 10.68], [-6.03, -7.03, 11.33], [-6.03, -4.5, 12.43], [-6.03, -1.88, 13.89], [-4.02, -5.41, 14.36], [-4.02, -2.97, 15.39], [-6.03, -6.78, 16.64], [-6.03, -4.35, 17.67], [-6.03, -0.54, 18.14], [-4.02, -5.25, 19.6], [-4.02, -2.72, 20.68], [-6.03, -6.23, 21.33], [-6.03, -3.69, 22.42], [-6.03, -1.07, 23.88], [-4.02, -4.6, 24.35], [-4.02, -2.16, 25.38], [-6.03, -5.97, 26.63], [-6.03, -3.54, 27.66], [-4.02, -7.06, 28.13], [-4.02, -4.44, 29.59], [-4.03, -1.91, 30.68], [-6.0, -5.44, 31.31], [-6.11, -2.89, 32.43], [-6.2, -0.21, 33.74], [-4.07, -3.79, 34.73], [-4.11, -1.28, 35.51], [-8.03, -0.35, 6.76], [-2.01, -5.22, 7.61], [-2.0, -1.42, 8.2], [-0.0, -6.03, 9.58], [-8.04, -3.52, 10.68], [-2.01, -7.03, 11.33], [-2.01, -4.5, 12.43], [-2.01, -1.88, 13.89], [0.0, -5.41, 14.36], [-8.04, -2.97, 15.39], [-2.01, -6.78, 16.64], [-2.01, -4.35, 17.67], [-2.01, -0.54, 18.14], [-8.04, -5.25, 19.6], [0.0, -2.72, 20.68], [-2.01, -6.23, 21.33], [-2.01, -3.69, 22.42], [-2.01, -1.07, 23.88], [0.0, -4.6, 24.35], [-8.04, -2.16, 25.38], [-2.01, -5.97, 26.63], [-2.01, -3.54, 27.66], [-8.04, -7.06, 28.13], [-8.04, -4.44, 29.59], [-0.05, -1.96, 30.8], [-2.02, -5.43, 31.35], [-2.05, -2.97, 32.52], [-2.11, -0.24, 34.03], [-8.04, -3.82, 34.34], [-8.04, -1.37, 35.22], [-2.0, -7.68, 6.76], [-4.02, -12.55, 7.61], [-4.01, -8.75, 8.2], [-2.01, -13.35, 9.58], [-2.01, -10.85, 10.68], [-4.02, -14.36, 11.33], [-4.02, -11.83, 12.43], [-4.02, -9.21, 13.89], [-2.01, -12.73, 14.36], [-2.01, -10.3, 15.39], [-4.02, -14.11, 16.64], [-4.02, -11.68, 17.67], [-4.02, -7.87, 18.14], [-2.01, -12.58, 19.6], [-2.01, -10.05, 20.68], [-4.02, -13.55, 21.33], [-4.02, -11.02, 22.42], [-4.02, -8.4, 23.88], [-2.01, -11.92, 24.35], [-2.01, -9.49, 25.38], [-4.02, -13.3, 26.63], [-4.02, -10.87, 27.66], [-2.01, -14.39, 28.13], [-2.01, -11.77, 29.59], [-1.98, -9.23, 30.66], [-4.03, -12.73, 31.39], [-3.99, -10.22, 32.47], [-3.92, -7.48, 33.96], [-1.96, -11.03, 34.33], [-1.75, -8.57, 35.14], [-6.02, -7.68, 6.76], [-8.04, -12.55, 7.61], [-8.03, -8.75, 8.2], [-6.04, -13.35, 9.58], [-6.03, -10.85, 10.68], [-0.0, -14.36, 11.33], [-0.0, -11.83, 12.43], [-0.0, -9.21, 13.89], [-6.03, -12.73, 14.36], [-6.03, -10.3, 15.39], [-0.0, -14.11, 16.64], [0.0, -11.68, 17.67], [-8.04, -7.87, 18.14], [-6.03, -12.58, 19.6], [-6.03, -10.05, 20.68], [0.0, -13.55, 21.33], [-0.0, -11.02, 22.42], [-0.0, -8.4, 23.88], [-6.03, -11.92, 24.35], [-6.03, -9.49, 25.38], [-0.0, -13.3, 26.63], [0.0, -10.87, 27.66], [-6.03, -14.39, 28.13], [-6.03, -11.77, 29.59], [-6.0, -9.24, 30.63], [-0.03, -12.76, 31.28], [-7.97, -10.22, 32.36], [-7.88, -7.53, 33.62], [-5.98, -11.03, 34.41], [-6.0, -8.58, 35.29], [-6.9, -11.73, 52.99], [-5.14, -0.74, 52.99], [-7.49, -1.87, 53.72], [-4.54, -12.86, 53.72], [-3.35, -12.09, 51.34], [-0.64, -1.1, 51.35], [-3.34, -1.95, 51.27], [-0.66, -12.94, 51.27], [-7.35, -12.06, 49.0], [-4.69, -1.07, 49.0], [-7.35, -1.95, 49.0], [-4.69, -12.94, 49.0], [-3.33, -12.06, 46.73], [-0.67, -1.07, 46.73], [-3.33, -1.95, 46.73], [-0.67, -12.94, 46.73], [-7.35, -12.06, 44.46], [-4.69, -1.07, 44.46], [-7.35, -1.95, 44.46], [-4.69, -12.94, 44.46], [-3.3, -12.03, 42.24], [-0.6, -1.08, 42.17], [-3.22, -2.02, 42.33], [-0.65, -12.95, 42.17], [-7.31, -12.03, 39.9], [-4.55, -1.08, 40.11], [-7.15, -2.02, 39.98], [-4.65, -12.97, 39.99], [-2.85, -11.99, 38.16], [-0.41, -0.78, 37.91], [-2.88, -1.92, 38.09], [-0.34, -12.75, 37.48], [-6.9, -4.4, 52.99], [-5.14, -8.06, 52.99], [-7.49, -9.2, 53.72], [-4.54, -5.53, 53.72], [-3.35, -4.76, 51.34], [-0.64, -8.43, 51.35], [-3.34, -9.28, 51.27], [-0.66, -5.62, 51.27], [-7.35, -4.73, 49.0], [-4.69, -8.39, 49.0], [-7.35, -9.27, 49.0], [-4.69, -5.61, 49.0], [-3.33, -4.73, 46.73], [-0.67, -8.39, 46.73], [-3.33, -9.27, 46.73], [-0.67, -5.61, 46.73], [-7.35, -4.73, 44.46], [-4.69, -8.39, 44.46], [-7.35, -9.27, 44.46], [-4.69, -5.61, 44.46], [-3.37, -4.8, 42.11], [-0.71, -8.37, 42.23], [-3.37, -9.25, 42.19], [-0.67, -5.6, 42.18], [-7.41, -4.83, 39.81], [-4.84, -8.34, 39.97], [-7.49, -9.25, 39.92], [-4.68, -5.57, 39.72], [-3.14, -4.61, 37.49], [-1.23, -8.28, 37.97], [-3.71, -9.46, 37.74], [-0.63, -5.7, 37.51]], "relaxed_positions_A": [[-4.01, -0.35, 6.76], [-6.03, -5.22, 7.61], [-6.02, -1.42, 8.2], [-4.03, -6.03, 9.58], [-4.02, -3.52, 10.68], [-6.03, -7.03, 11.33], [-6.03, -4.5, 12.43], [-6.03, -1.88, 13.89], [-4.02, -5.41, 14.36], [-4.02, -2.97, 15.39], [-6.03, -6.78, 16.64], [-6.03, -4.35, 17.67], [-6.03, -0.54, 18.14], [-4.02, -5.25, 19.6], [-4.02, -2.72, 20.68], [-6.03, -6.23, 21.33], [-6.03, -3.69, 22.42], [-6.03, -1.07, 23.88], [-4.02, -4.6, 24.35], [-4.02, -2.16, 25.38], [-6.03, -5.97, 26.63], [-6.03, -3.54, 27.66], [-4.02, -7.06, 28.13], [-4.02, -4.44, 29.59], [-4.04, -1.92, 30.71], [-6.02, -5.42, 31.3], [-6.12, -2.89, 32.43], [-6.16, -0.21, 33.71], [-4.06, -3.84, 34.73], [-4.1, -1.32, 35.52], [-8.03, -0.35, 6.76], [-2.01, -5.22, 7.61], [-2.0, -1.42, 8.2], [-0.0, -6.03, 9.58], [-8.04, -3.52, 10.68], [-2.01, -7.03, 11.33], [-2.01, -4.5, 12.43], [-2.01, -1.88, 13.89], [0.0, -5.41, 14.36], [-8.04, -2.97, 15.39], [-2.01, -6.78, 16.64], [-2.01, -4.35, 17.67], [-2.01, -0.54, 18.14], [-8.04, -5.25, 19.6], [0.0, -2.72, 20.68], [-2.01, -6.23, 21.33], [-2.01, -3.69, 22.42], [-2.01, -1.07, 23.88], [0.0, -4.6, 24.35], [-8.04, -2.16, 25.38], [-2.01, -5.97, 26.63], [-2.01, -3.54, 27.66], [-8.04, -7.06, 28.13], [-8.04, -4.44, 29.59], [-0.05, -1.96, 30.79], [-2.03, -5.43, 31.33], [-2.02, -2.99, 32.5], [-2.12, -0.28, 34.01], [-8.04, -3.82, 34.33], [-8.03, -1.36, 35.19], [-2.0, -7.68, 6.76], [-4.02, -12.55, 7.61], [-4.01, -8.75, 8.2], [-2.01, -13.35, 9.58], [-2.01, -10.85, 10.68], [-4.02, -14.36, 11.33], [-4.02, -11.83, 12.43], [-4.02, -9.21, 13.89], [-2.01, -12.73, 14.36], [-2.01, -10.3, 15.39], [-4.02, -14.11, 16.64], [-4.02, -11.68, 17.67], [-4.02, -7.87, 18.14], [-2.01, -12.58, 19.6], [-2.01, -10.05, 20.68], [-4.02, -13.55, 21.33], [-4.02, -11.02, 22.42], [-4.02, -8.4, 23.88], [-2.01, -11.92, 24.35], [-2.01, -9.49, 25.38], [-4.02, -13.3, 26.63], [-4.02, -10.87, 27.66], [-2.01, -14.39, 28.13], [-2.01, -11.77, 29.59], [-1.98, -9.25, 30.68], [-4.02, -12.73, 31.36], [-3.98, -10.27, 32.47], [-3.92, -7.51, 33.89], [-1.96, -11.07, 34.32], [-1.8, -8.61, 35.13], [-6.02, -7.68, 6.76], [-8.04, -12.55, 7.61], [-8.03, -8.75, 8.2], [-6.04, -13.35, 9.58], [-6.03, -10.85, 10.68], [-0.0, -14.36, 11.33], [0.0, -11.83, 12.43], [0.0, -9.21, 13.89], [-6.03, -12.73, 14.36], [-6.03, -10.3, 15.39], [0.0, -14.11, 16.64], [0.0, -11.68, 17.67], [-8.04, -7.87, 18.14], [-6.03, -12.58, 19.6], [-6.03, -10.05, 20.68], [0.0, -13.55, 21.33], [0.0, -11.02, 22.42], [0.0, -8.4, 23.88], [-6.03, -11.92, 24.35], [-6.03, -9.49, 25.38], [0.0, -13.3, 26.63], [0.0, -10.87, 27.66], [-6.03, -14.39, 28.13], [-6.03, -11.77, 29.59], [-6.0, -9.25, 30.66], [-0.01, -12.76, 31.29], [-7.98, -10.23, 32.36], [-7.89, -7.55, 33.58], [-5.99, -11.04, 34.39], [-5.98, -8.6, 35.27], [-6.89, -11.74, 53.0], [-5.14, -0.75, 53.0], [-7.49, -1.88, 53.72], [-4.53, -12.87, 53.72], [-3.35, -12.1, 51.35], [-0.64, -1.11, 51.36], [-3.33, -1.96, 51.28], [-0.65, -12.95, 51.28], [-7.35, -12.07, 49.01], [-4.69, -1.08, 49.01], [-7.35, -1.96, 49.01], [-4.69, -12.95, 49.01], [-3.33, -12.07, 46.74], [-0.66, -1.08, 46.74], [-3.33, -1.96, 46.74], [-0.67, -12.95, 46.74], [-7.35, -12.07, 44.47], [-4.69, -1.08, 44.47], [-7.35, -1.96, 44.47], [-4.69, -12.95, 44.47], [-3.3, -12.05, 42.24], [-0.59, -1.09, 42.16], [-3.22, -2.02, 42.31], [-0.65, -12.95, 42.17], [-7.31, -12.05, 39.91], [-4.55, -1.09, 40.09], [-7.15, -2.02, 39.96], [-4.65, -12.99, 39.98], [-2.86, -11.99, 38.14], [-0.4, -0.76, 37.89], [-2.86, -1.94, 38.06], [-0.34, -12.74, 37.47], [-6.89, -4.42, 53.0], [-5.14, -8.08, 53.0], [-7.49, -9.21, 53.72], [-4.53, -5.54, 53.72], [-3.35, -4.78, 51.35], [-0.64, -8.44, 51.36], [-3.33, -9.29, 51.28], [-0.65, -5.63, 51.28], [-7.35, -4.74, 49.01], [-4.69, -8.4, 49.01], [-7.35, -9.29, 49.01], [-4.69, -5.62, 49.01], [-3.33, -4.74, 46.74], [-0.66, -8.4, 46.74], [-3.33, -9.29, 46.74], [-0.67, -5.62, 46.74], [-7.35, -4.74, 44.47], [-4.69, -8.4, 44.47], [-7.35, -9.29, 44.47], [-4.69, -5.62, 44.47], [-3.37, -4.81, 42.11], [-0.71, -8.38, 42.24], [-3.37, -9.26, 42.18], [-0.67, -5.6, 42.17], [-7.41, -4.84, 39.8], [-4.85, -8.34, 39.98], [-7.49, -9.27, 39.93], [-4.68, -5.57, 39.72], [-3.14, -4.64, 37.48], [-1.25, -8.29, 38.03], [-3.73, -9.45, 37.72], [-0.62, -5.73, 37.5]], "largest_force_eV_per_A": 0.047}, "run_times": ["structure search with the learned potential PET-MAD and D3 (184 atoms): 320 s on 16 vCPUs (AMD EPYC).", "r²SCAN+rVV10 potentials and edges of a bulk crystal in our DFT code, 2 runs (4 to 10 atoms): 6 to 13 s each on 16 vCPUs (AMD EPYC).", "HSE06 band edges of a bulk crystal in our DFT code, 2 runs (4 to 10 atoms): 11 to 19 s each on 16 vCPUs (AMD EPYC).", "r²SCAN+rVV10 relaxation of a slab in our DFT code, 3 runs (64 to 184 atoms): 55 to 955 s each on 16 vCPUs (AMD EPYC, Intel Xeon).", "r²SCAN+rVV10 single point of a slab in our DFT code, 3 runs (64 to 184 atoms): 68 to 360 s each on 16 vCPUs (AMD EPYC)."]}